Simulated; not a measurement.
{"formula": "La2Rh3Cu7", "space_group": "P2/m", "property": "Bader charges", "method": {"name": "r²SCAN, with Bader's analysis of the density", "program": "our DFT code", "known_error": "In our tests on over 100 crystals, our DFT code's and VASP's mean charges of an element differed by 0.01 e in the median, and by about 0.3 e at most, in perchlorates, where our DFT code's match a calculation with all the electrons."}, "notes": ["Sites are numbered by element in the order of the structure's list, and are given only where an element's atoms differ by 0.05 e or more.", "A Bader charge is not an oxidation state: in a salt it's usually smaller, and in an alloy it also counts how the atoms share the space.", "Our own script averages the atoms' charges, and gives any maximum of the density on a bond between two like atoms of a non-metal or metalloid to those atoms.", "Electrons between the atoms, as in an electride, count as an atom's unless the density has a maximum there."], "structure": {"cell": {"a": 5.088, "b": 4.03, "c": 9.281, "beta": 92.09}, "sites": [["La", "2m", 0.2414, 0, 0.2429], ["Rh", "1b", 0, 0.5, 0], ["Rh", "2n", 0.2585, 0.5, 0.7441], ["Cu", "1e", 0.5, 0.5, 0], ["Cu", "1f", 0, 0.5, 0.5], ["Cu", "1h", 0.5, 0.5, 0.5], ["Cu", "2m", 0.252, 0, 0.574], ["Cu", "2m", 0.2633, 0, 0.9166]], "relaxed_in": "r²SCAN", "starting_structure": "a guess, made by putting other elements into another crystal's structure, and relaxing or resizing it with learned potentials"}, "values": {"mean_charges_e": {"La": 1.56, "Rh": -0.7, "Cu": -0.15}, "charges_of_unlike_sites_e": {"Cu1": -0.11, "Cu2": -0.15, "Cu3": -0.16, "Cu4": -0.17, "Cu5": -0.13}, "mean_basin_volumes_Å3": {"La": 20.4, "Rh": 19.0, "Cu": 13.2}}, "ground_state": {"method": "r²SCAN", "program": "our DFT code", "energy_above_hull_meV_per_atom": 2, "magnetic_order": "none"}, "run_times": {"this_property": ["Our DFT code, r²SCAN single point with Bader charges (12 atoms, 448 k-points): 30 s on 16 vCPUs (AMD EPYC)."]}}